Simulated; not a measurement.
{"material": "P4/mmm TiAl(110) on C2/c Li₃TaO₄(010)", "family": "metals on semiconductors and insulators", "design": {"substrate": "Li3TaO4", "film": "TiAl", "fit": 1}, "method": "One abrupt interface between two stoichiometric slabs in vacuum, at 0 K, with the film strained to the substrate. Indices are on the axes of each space group's standard setting. Each crystal was relaxed beforehand in r²SCAN+rVV10 in VASP. The learned potential PET-MAD ranked its faces and endings, and with D3 chose the arrangement, and but for magnetic metals and some other magnets set the film's thinning and inner displacements and each slab's far face, which DFT holds as they are. r²SCAN+rVV10 in our DFT code (PAW, 480 eV, dipole correction) relaxed up to 6 Å on each side of the interface, and the same atoms of each slab alone, for up to three pairs of endings. The values are those of the pair with the highest work of separation less the cost of its two cuts, which is the potential's less what the bare slabs gain in DFT. Band edges are those of the unstrained bulk crystals in HSE06, plus any spin–orbit shift from r²SCAN in VASP, lined up by the atoms' potentials in each slab's middle, and followed to the interface along any field there.", "check_against_measurements": {"summary": "The barriers were compared with published measurements on 249 pairs, whatever face was measured and with a pair's two barriers related by its measured gap, and were 0.45 eV off for electrons and 0.53 for holes (root mean square), with the largest misses on wide gaps. Their differences between two substrates under one metal beat predicting none, though for electrons only narrowly without the gaps of over 5 eV, but those between two metals on one substrate didn't: they were 0.44 eV off against 0.38, though 70% of those measured at 0.2 eV or more had the right sign. The works were compared with those of 62 pairs, mostly from liquid drops on ceramics or glass and then raised by 28% (the median by which the solid metals' calculated surface energies exceed their liquids' measured surface tensions), and were 0.76 J/m² too high on average, most of all on nitrides, SiC and diamond, and their differences were worse than predicting none (1.04 against 0.54 J/m²). The dipole is unchecked. Where two metals' barriers were calculated to differ by 0.65 eV or more, the measured difference was typically a third of that, so a ranking of metals is the calculation's, and may not hold in real contacts. The 25 electron barriers that were calculated at 0.6 eV or less, with 1.5 eV or more for holes, were 0.5 eV too low on average. About a fifth of the library was added after this comparison: most of its magnets, ordered alloys and semimetals, every crystal of over 24 atoms, and those with Pr, Nd or a noble gas. Eleven electron barriers with those metals, seven of them Cr's, were then 0.77 eV off, or 0.43 without Cr on BN, which was 2.2 eV too low. Three more were stopped unfinished.", "properties": {"electron barrier": {"bar": "missed, with an error in a change of substrate of 0.63 eV, against a bar of 0.40 and 1.31 for predicting no change", "least_change_taken_as_resolved": "0.65 eV"}, "hole barrier": {"bar": "missed, with an error in a change of substrate of 0.80 eV, against a bar of 0.40 and 1.71 for predicting no change", "least_change_taken_as_resolved": "0.8 eV"}}, "failed": {"a barrier's change between two metals on one substrate": "an error of 0.44 eV, against a bar of 0.40 and 0.38 for predicting no change", "work of separation": "an error in a change of 1.04 J/m², against a bar of 0.45 and 0.54 for predicting no change"}}, "known_limit": "Against measurements of liquid metals on crystals with a gap, this method's works of separation did worse than predicting no change. They are those of ideal, clean faces, and can be many times the measured ones, above all on diamond, SiC and nitrides.", "warnings": ["Only those faces of Li₃TaO₄ that have small cells were tried, so it may have one of lower energy.", "Nothing tests how far the two crystals would react in time, or whether this interface could be grown. Other faces, endings or oxygen contents can give very different values."], "substrate": {"formula": "Li3TaO4", "space_group": "C2/c", "lattice_lengths_A": [8.431, 8.459, 9.246], "face": "(010)", "cells_in_the_ending": 1, "outer_planes_before_relaxing": "Li₆O₈, Ta₂ at 0.3 Å, Li₄Ta₂O₈ at 2.3 Å, Li₂ at 2.5 Å", "on_the_relaxed_bare_face": "each element's outermost atom lies at a depth of 0.0 Å for O, 0.1 Å for Li and 0.4 Å for Ta", "hse06_gap_eV": 6.16, "r2scan_rvv10_gap_without_spin_orbit_coupling_eV": 5.12, "spin_orbit_coupling_included": true, "bare_ionisation_energy_eV": 7.35, "bare_electron_affinity_eV": 1.19}, "film": {"formula": "TiAl", "space_group": "P4/mmm", "lattice_lengths_A": [2.806, 2.806, 4.061], "face": "(110)", "cells_in_the_ending": 1, "outer_planes_before_relaxing": "TiAl, TiAl at 2.0 Å", "on_the_relaxed_bare_face": "each element's outermost atom lies at a depth of 0.0 Å for Al and 0.0 Å for Ti", "note": "The lattice lengths are the unstrained crystal's, and the bare levels the strained film's.", "bare_work_function_eV": 4.01}, "fit": "4 cells of TiAl(110) on 1 of Li₃TaO₄(010), with [001] along [100], in 69.4 Å² and 208 atoms; the film is strained by +3.8% and +3.7% in the plane and −3.5% along its normal", "values": {"electron_barrier_eV": 1.24, "hole_barrier_eV": 4.92, "work_of_separation_J_per_m2": 1.46, "shortest_distance_across_A": 1.94, "interface_dipole_eV": 1.58}, "standard_errors": {}, "definitions": {"electron_barrier_eV": "The substrate's conduction edge less the Fermi level.", "hole_barrier_eV": "The Fermi level less the substrate's valence edge.", "work_of_separation_J_per_m2": "The energy to part the interface into two relaxed slabs, with the film still strained.", "shortest_distance_across_A": "The shortest distance between an atom of the substrate and one of the film.", "interface_dipole_eV": "How far joining raises the film's levels against the substrate's, from where a common vacuum level puts them."}, "search": ["the learned potential PET-MAD, with D3's dispersion, relaxed 32 placings, and has a work of separation of 1.72 J/m² for this one", "Li₃TaO₄ ends, before relaxing and in one cell of its face, in Li₆O₈, Ta₂ at 0.3 Å, Li₄Ta₂O₈ at 2.3 Å, Li₂ at 2.5 Å", "TiAl ends, before relaxing and in one cell of its face, in TiAl, TiAl at 2.0 Å", "TiAl's (110) is (100) on the fcc-like axes that are often used for it"], "other_endings": [], "bonding": "shortest distance across 1.94 Å (Al–O, the film's atom first); contacts within 1.17 times their covalent radii and 0.7 Å of both atoms' shortest: Al–O 5.8 per nm² at 1.94–2.14 Å, Ti–O 5.8 per nm² at 2.02–2.14 Å, Ti–Ta 1.4 per nm² at 2.82 Å, Al–Ta 1.4 per nm² at 2.84 Å", "structure": {"cell_A": [[8.431, 0.0, 0.0], [4.212, 8.231, 0.0], [0.0, 0.0, 44.8]], "symbols": "Li Li O O Li Li Li Li O O O O O O Ta Ta Ta Ta O O O O O O Li Li Li Li O O Li Li Li Li O O Li Li Li Li O O O O O O Ta Ta Ta Ta O O O O O O Li Li Li Li O O Li Li Li Li O O Li Li Li Li O O O O O O Ta Ta Ta Ta O O O O O O Li Li Li Li O O Li Li Li Li O O Li Li Li Li O O O O O O Ta Ta Ta Ta O O O O O O Li Li Li Li O O Li Li Li Li O O Li Li Li Li O O O O O O Ta Ta Ta Ta O O O O O O Li Li Li Li O O Li Li Ti Al Ti Al Ti Al Ti Al Ti Al Ti Al Ti Al Ti Al Ti Al Ti Al Ti Al Ti Al Ti Al Ti Al Ti Al Ti Al Ti Al Ti Al Ti Al Ti Al Ti Al Ti Al Ti Al Ti Al", "substrate_atoms": 160, "positions_from_the_learned_potential_A": [[6.57, 5.16, 7.22], [8.19, 7.19, 7.23], [2.11, 3.24, 7.14], [8.43, 0.87, 7.13], [4.23, 3.2, 7.2], [6.31, 0.91, 7.2], [2.05, 1.21, 7.24], [8.49, 2.89, 7.24], [4.04, 5.24, 7.18], [10.71, 7.1, 7.19], [6.19, 7.08, 7.25], [8.57, 5.26, 7.25], [4.18, 0.96, 7.39], [6.36, 3.15, 7.39], [4.32, 7.25, 7.49], [10.43, 5.09, 7.5], [4.06, 1.04, 9.24], [6.47, 3.08, 9.24], [4.23, 7.24, 9.35], [10.52, 5.1, 9.35], [2.19, 1.09, 9.41], [8.35, 3.03, 9.41], [4.34, 3.0, 9.41], [6.2, 1.12, 9.41], [6.33, 7.12, 9.42], [8.42, 5.23, 9.42], [4.18, 5.05, 9.5], [10.57, 7.3, 9.49], [6.31, 5.05, 9.52], [8.44, 7.3, 9.52], [1.92, 3.07, 9.59], [8.62, 1.04, 9.6], [10.71, 5.15, 11.35], [4.04, 7.2, 11.35], [6.34, 3.19, 11.4], [4.2, 0.93, 11.4], [8.48, 3.17, 11.45], [2.06, 0.95, 11.44], [6.32, 1.13, 11.5], [4.22, 2.99, 11.5], [8.3, 5.24, 11.5], [6.45, 7.11, 11.5], [10.45, 7.15, 11.52], [4.3, 5.2, 11.52], [8.42, 0.98, 11.6], [2.12, 3.14, 11.6], [8.57, 7.21, 11.66], [6.18, 5.14, 11.66], [8.29, 1.03, 13.48], [2.25, 3.09, 13.48], [8.44, 7.25, 13.54], [6.31, 5.09, 13.54], [6.41, 1.08, 13.62], [4.13, 3.03, 13.62], [8.55, 2.99, 13.63], [1.98, 1.12, 13.63], [10.54, 7.1, 13.64], [4.21, 5.24, 13.64], [8.37, 5.06, 13.69], [6.38, 7.29, 13.69], [10.52, 5.05, 13.76], [4.23, 7.3, 13.76], [6.15, 3.08, 13.81], [4.39, 1.03, 13.81], [6.5, 5.15, 15.56], [8.25, 7.2, 15.56], [2.12, 3.18, 15.61], [8.42, 0.94, 15.61], [4.27, 3.17, 15.68], [6.26, 0.95, 15.68], [2.1, 1.13, 15.73], [8.44, 2.99, 15.73], [4.09, 5.24, 15.73], [10.66, 7.11, 15.73], [6.23, 7.15, 15.75], [8.51, 5.2, 15.75], [4.2, 0.98, 15.83], [6.33, 3.14, 15.83], [4.36, 7.21, 15.89], [10.39, 5.14, 15.89], [4.07, 1.03, 17.71], [6.47, 3.09, 17.71], [4.23, 7.25, 17.77], [10.52, 5.09, 17.77], [2.19, 1.08, 17.85], [8.34, 3.03, 17.85], [4.34, 2.99, 17.86], [6.2, 1.12, 17.86], [6.33, 7.1, 17.87], [8.42, 5.24, 17.87], [4.16, 5.06, 17.92], [10.59, 7.29, 17.92], [6.31, 5.05, 17.98], [8.44, 7.3, 17.98], [1.93, 3.08, 18.04], [8.6, 1.03, 18.04], [10.71, 5.15, 19.78], [4.04, 7.2, 19.78], [6.34, 3.18, 19.84], [4.2, 0.94, 19.84], [8.49, 3.17, 19.91], [2.05, 0.95, 19.91], [6.32, 1.13, 19.95], [4.22, 2.99, 19.95], [8.3, 5.24, 19.96], [6.45, 7.11, 19.96], [10.45, 7.15, 19.98], [4.3, 5.2, 19.98], [8.42, 0.98, 20.06], [2.12, 3.14, 20.06], [8.57, 7.21, 20.12], [6.18, 5.14, 20.12], [8.29, 1.05, 21.92], [2.25, 3.07, 21.92], [8.44, 7.26, 22.0], [6.3, 5.08, 22.01], [6.42, 1.09, 22.09], [4.12, 3.03, 22.09], [8.55, 3.0, 22.1], [1.98, 1.13, 22.09], [10.52, 7.17, 22.07], [4.23, 5.2, 22.06], [8.33, 5.07, 22.11], [6.39, 7.26, 22.1], [10.52, 5.05, 22.22], [4.22, 7.3, 22.22], [6.14, 3.1, 22.28], [4.41, 1.03, 22.22], [6.47, 5.06, 24.02], [8.24, 7.21, 23.94], [2.11, 3.18, 24.09], [8.43, 0.94, 24.1], [4.34, 3.15, 24.12], [6.29, 1.1, 24.1], [2.16, 1.09, 24.08], [8.29, 3.06, 24.17], [4.08, 5.24, 24.18], [10.66, 7.1, 24.18], [6.23, 7.15, 24.18], [8.51, 5.21, 24.17], [4.19, 0.99, 24.26], [6.33, 3.11, 24.38], [4.36, 7.2, 24.25], [10.38, 5.14, 24.24], [4.17, 0.97, 26.15], [6.37, 3.1, 26.38], [4.24, 7.24, 26.22], [10.5, 5.12, 26.22], [2.19, 1.06, 26.33], [8.38, 3.07, 26.33], [4.24, 3.06, 26.19], [6.24, 0.99, 26.22], [6.39, 7.06, 26.18], [8.32, 5.27, 26.13], [4.24, 5.05, 26.15], [10.55, 7.26, 26.2], [6.33, 5.12, 26.37], [8.4, 7.25, 26.36], [1.98, 3.04, 26.12], [8.57, 1.11, 26.09], [6.31, 7.2, 37.64], [4.2, 1.03, 37.67], [6.31, 5.15, 35.76], [8.42, 7.21, 35.8], [6.32, 7.21, 33.87], [8.42, 5.15, 33.87], [6.32, 5.15, 31.98], [8.42, 7.2, 31.97], [6.28, 7.2, 30.11], [8.44, 5.15, 30.08], [6.27, 5.14, 28.36], [8.43, 7.23, 28.32], [10.52, 7.2, 37.64], [8.42, 1.03, 37.67], [10.53, 5.15, 35.76], [4.2, 7.21, 35.8], [10.53, 7.21, 33.87], [4.21, 5.15, 33.87], [10.53, 5.15, 31.99], [4.2, 7.2, 31.99], [10.56, 7.18, 30.09], [4.18, 5.16, 30.1], [10.55, 5.15, 28.24], [4.2, 7.22, 28.18], [6.31, 3.09, 37.64], [8.42, 5.15, 37.67], [6.31, 1.03, 35.76], [8.42, 3.09, 35.8], [6.32, 3.09, 33.87], [8.42, 1.03, 33.87], [6.33, 1.03, 31.98], [8.42, 3.1, 31.98], [6.32, 3.1, 30.13], [8.43, 1.03, 30.1], [6.3, 1.06, 28.36], [8.44, 3.08, 28.27], [2.1, 3.09, 37.64], [4.2, 5.15, 37.67], [2.1, 1.03, 35.76], [4.21, 3.09, 35.8], [2.1, 3.09, 33.87], [4.21, 1.03, 33.87], [2.09, 1.04, 31.98], [4.21, 3.1, 31.99], [2.1, 3.12, 30.1], [4.2, 1.03, 30.15], [2.1, 1.04, 28.34], [4.21, 3.02, 28.27]], "relaxed_positions_A": [[6.57, 5.16, 7.22], [8.19, 7.19, 7.23], [2.11, 3.24, 7.14], [8.43, 0.87, 7.13], [4.23, 3.2, 7.2], [6.31, 0.91, 7.2], [2.05, 1.21, 7.24], [8.49, 2.89, 7.24], [4.04, 5.24, 7.18], [10.71, 7.1, 7.19], [6.19, 7.08, 7.25], [8.57, 5.26, 7.25], [4.18, 0.96, 7.39], [6.36, 3.15, 7.39], [4.32, 7.25, 7.49], [10.43, 5.09, 7.5], [4.06, 1.04, 9.24], [6.47, 3.08, 9.24], [4.23, 7.24, 9.35], [10.52, 5.1, 9.35], [2.19, 1.09, 9.41], [8.35, 3.03, 9.41], [4.34, 3.0, 9.41], [6.2, 1.12, 9.41], [6.33, 7.12, 9.42], [8.42, 5.23, 9.42], [4.18, 5.05, 9.5], [10.57, 7.3, 9.49], [6.31, 5.05, 9.52], [8.44, 7.3, 9.52], [1.92, 3.07, 9.59], [8.62, 1.04, 9.6], [10.71, 5.15, 11.35], [4.04, 7.2, 11.35], [6.34, 3.19, 11.4], [4.2, 0.93, 11.4], [8.48, 3.17, 11.45], [2.06, 0.95, 11.44], [6.32, 1.13, 11.5], [4.22, 2.99, 11.5], [8.3, 5.24, 11.5], [6.45, 7.11, 11.5], [10.45, 7.15, 11.52], [4.3, 5.2, 11.52], [8.42, 0.98, 11.6], [2.12, 3.14, 11.6], [8.57, 7.21, 11.66], [6.18, 5.14, 11.66], [8.29, 1.03, 13.48], [2.25, 3.09, 13.48], [8.44, 7.25, 13.54], [6.31, 5.09, 13.54], [6.41, 1.08, 13.62], [4.13, 3.03, 13.62], [8.55, 2.99, 13.63], [1.98, 1.12, 13.63], [10.54, 7.1, 13.64], [4.21, 5.24, 13.64], [8.37, 5.06, 13.69], [6.38, 7.29, 13.69], [10.52, 5.05, 13.76], [4.23, 7.3, 13.76], [6.15, 3.08, 13.81], [4.39, 1.03, 13.81], [6.5, 5.15, 15.56], [8.25, 7.2, 15.56], [2.12, 3.18, 15.61], [8.42, 0.94, 15.61], [4.27, 3.17, 15.68], [6.26, 0.95, 15.68], [2.1, 1.13, 15.73], [8.44, 2.99, 15.73], [4.09, 5.24, 15.73], [10.66, 7.11, 15.73], [6.23, 7.15, 15.75], [8.51, 5.2, 15.75], [4.2, 0.98, 15.83], [6.33, 3.14, 15.83], [4.36, 7.21, 15.89], [10.39, 5.14, 15.89], [4.07, 1.03, 17.71], [6.47, 3.09, 17.71], [4.23, 7.25, 17.77], [10.52, 5.09, 17.77], [2.19, 1.08, 17.85], [8.34, 3.03, 17.85], [4.34, 2.99, 17.86], [6.2, 1.12, 17.86], [6.33, 7.1, 17.87], [8.42, 5.24, 17.87], [4.16, 5.06, 17.92], [10.59, 7.29, 17.92], [6.31, 5.05, 17.98], [8.44, 7.3, 17.98], [1.93, 3.08, 18.04], [8.6, 1.03, 18.04], [10.71, 5.15, 19.78], [4.04, 7.2, 19.78], [6.34, 3.18, 19.84], [4.2, 0.94, 19.84], [8.49, 3.17, 19.91], [2.05, 0.95, 19.91], [6.32, 1.13, 19.95], [4.22, 2.99, 19.95], [8.3, 5.24, 19.96], [6.45, 7.11, 19.96], [10.45, 7.15, 19.98], [4.3, 5.2, 19.98], [8.42, 0.98, 20.06], [2.12, 3.14, 20.06], [8.57, 7.21, 20.12], [6.18, 5.14, 20.12], [8.28, 1.06, 21.94], [2.26, 3.08, 21.94], [8.44, 7.26, 21.99], [6.3, 5.1, 21.99], [6.41, 1.09, 22.07], [4.13, 3.04, 22.07], [8.55, 3.0, 22.08], [1.98, 1.13, 22.08], [10.53, 7.14, 22.1], [4.22, 5.21, 22.09], [8.33, 5.05, 22.15], [6.38, 7.27, 22.13], [10.52, 5.05, 22.22], [4.22, 7.31, 22.22], [6.16, 3.12, 22.38], [4.42, 1.04, 22.26], [6.45, 5.04, 24.15], [8.25, 7.2, 23.98], [2.11, 3.17, 24.08], [8.43, 0.94, 24.09], [4.37, 3.16, 24.16], [6.29, 1.13, 24.16], [2.15, 1.09, 24.11], [8.27, 3.05, 24.25], [4.09, 5.24, 24.17], [10.66, 7.1, 24.17], [6.23, 7.17, 24.17], [8.51, 5.2, 24.17], [4.2, 0.99, 24.22], [6.33, 3.11, 24.38], [4.36, 7.2, 24.28], [10.38, 5.14, 24.29], [4.17, 0.96, 26.12], [6.35, 3.12, 26.46], [4.23, 7.26, 26.21], [10.5, 5.12, 26.23], [2.23, 1.05, 26.38], [8.37, 3.06, 26.34], [4.23, 3.04, 26.16], [6.2, 0.99, 26.23], [6.38, 7.07, 26.21], [8.3, 5.24, 26.16], [4.25, 5.05, 26.18], [10.52, 7.25, 26.22], [6.31, 5.13, 26.35], [8.39, 7.24, 26.33], [2.01, 3.03, 26.18], [8.53, 1.09, 26.15], [6.29, 7.19, 37.7], [4.19, 1.03, 37.73], [6.3, 5.14, 35.81], [8.4, 7.2, 35.86], [6.3, 7.2, 33.92], [8.41, 5.14, 33.92], [6.31, 5.14, 32.01], [8.41, 7.19, 32.03], [6.27, 7.19, 30.16], [8.43, 5.13, 30.08], [6.26, 5.13, 28.36], [8.41, 7.2, 28.31], [10.51, 7.19, 37.7], [8.4, 1.03, 37.73], [10.51, 5.14, 35.81], [4.19, 7.2, 35.86], [10.51, 7.2, 33.92], [4.19, 5.14, 33.92], [10.5, 5.14, 32.03], [4.19, 7.2, 32.04], [10.54, 7.19, 30.15], [4.17, 5.15, 30.14], [10.56, 5.15, 28.3], [4.2, 7.22, 28.2], [6.29, 3.08, 37.7], [8.4, 5.14, 37.73], [6.3, 1.03, 35.81], [8.41, 3.08, 35.86], [6.3, 3.08, 33.92], [8.41, 1.03, 33.92], [6.31, 1.03, 32.03], [8.41, 3.08, 32.04], [6.31, 3.08, 30.17], [8.4, 1.02, 30.12], [6.24, 1.04, 28.37], [8.45, 3.05, 28.27], [2.08, 3.08, 37.7], [4.19, 5.14, 37.73], [2.08, 1.03, 35.81], [4.19, 3.08, 35.86], [2.09, 3.08, 33.92], [4.19, 1.03, 33.92], [2.08, 1.03, 32.04], [4.19, 3.09, 32.04], [2.08, 3.1, 30.15], [4.19, 1.02, 30.19], [2.11, 1.01, 28.41], [4.19, 3.07, 28.3]], "largest_force_eV_per_A": 0.049}, "run_times": ["structure search with the learned potential PET-MAD and D3 (208 atoms): 360 s on 16 vCPUs (AMD EPYC).", "r²SCAN+rVV10 potentials and edges of a bulk crystal in our DFT code (32 atoms): 25 s on 16 vCPUs (AMD EPYC).", "HSE06 band edges of a bulk crystal in our DFT code (32 atoms): 13 s on 60 vCPUs (AMD EPYC).", "r²SCAN+rVV10 relaxation of a slab in our DFT code, 3 runs (48 to 208 atoms): 53 to 829 s each on 16 vCPUs (Intel Xeon).", "r²SCAN+rVV10 single point of a slab in our DFT code, 3 runs (48 to 208 atoms): 57 to 355 s each on 16 vCPUs (Intel Xeon)."]}